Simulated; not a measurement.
{"material": "Pm-3m RuAl(100) on P4₂/mnm ZnSb₂O₆(100)", "family": "metals on semiconductors and insulators", "design": {"substrate": "ZnSb2O6", "film": "RuAl", "fit": 1}, "method": "One abrupt interface between two stoichiometric slabs in vacuum, at 0 K, with the film strained to the substrate. Indices are on the axes of each space group's standard setting. Each crystal was relaxed beforehand in r²SCAN+rVV10 in VASP. The learned potential PET-MAD ranked its faces and endings, and with D3 chose the arrangement, and but for magnetic metals and some other magnets set the film's thinning and inner displacements and each slab's far face, which DFT holds as they are. r²SCAN+rVV10 in our DFT code (PAW, 480 eV, dipole correction) relaxed up to 6 Å on each side of the interface, and the same atoms of each slab alone, for up to three pairs of endings. The values are those of the pair with the highest work of separation less the cost of its two cuts, which is the potential's less what the bare slabs gain in DFT. Band edges are those of the unstrained bulk crystals in HSE06, plus any spin–orbit shift from r²SCAN in VASP, lined up by the atoms' potentials in each slab's middle, and followed to the interface along any field there.", "check_against_measurements": {"summary": "The barriers were compared with published measurements on 249 pairs, whatever face was measured and with a pair's two barriers related by its measured gap, and were 0.45 eV off for electrons and 0.53 for holes (root mean square), with the largest misses on wide gaps. Their differences between two substrates under one metal beat predicting none, though for electrons only narrowly without the gaps of over 5 eV, but those between two metals on one substrate didn't: they were 0.44 eV off against 0.38, though 70% of those measured at 0.2 eV or more had the right sign. The works were compared with those of 62 pairs, mostly from liquid drops on ceramics or glass and then raised by 28% (the median by which the solid metals' calculated surface energies exceed their liquids' measured surface tensions), and were 0.76 J/m² too high on average, most of all on nitrides, SiC and diamond, and their differences were worse than predicting none (1.04 against 0.54 J/m²). The dipole is unchecked. Where two metals' barriers were calculated to differ by 0.65 eV or more, the measured difference was typically a third of that, so a ranking of metals is the calculation's, and may not hold in real contacts. The 25 electron barriers that were calculated at 0.6 eV or less, with 1.5 eV or more for holes, were 0.5 eV too low on average. About a fifth of the library was added after this comparison: most of its magnets, ordered alloys and semimetals, every crystal of over 24 atoms, and those with Pr, Nd or a noble gas. Eleven electron barriers with those metals, seven of them Cr's, were then 0.77 eV off, or 0.43 without Cr on BN, which was 2.2 eV too low. Three more were stopped unfinished.", "properties": {"electron barrier": {"bar": "missed, with an error in a change of substrate of 0.63 eV, against a bar of 0.40 and 1.31 for predicting no change", "least_change_taken_as_resolved": "0.65 eV"}, "hole barrier": {"bar": "missed, with an error in a change of substrate of 0.80 eV, against a bar of 0.40 and 1.71 for predicting no change", "least_change_taken_as_resolved": "0.8 eV"}}, "failed": {"a barrier's change between two metals on one substrate": "an error of 0.44 eV, against a bar of 0.40 and 0.38 for predicting no change", "work of separation": "an error in a change of 1.04 J/m², against a bar of 0.45 and 0.54 for predicting no change"}}, "known_limit": "Against measurements of liquid metals on crystals with a gap, this method's works of separation did worse than predicting no change. They are those of ideal, clean faces, and can be many times the measured ones, above all on diamond, SiC and nitrides.", "warnings": ["Nothing tests how far the two crystals would react in time, or whether this interface could be grown. Other faces, endings or oxygen contents can give very different values."], "caution": "Some of these results are doubtful; see the notes after them.", "substrate": {"formula": "ZnSb2O6", "space_group": "P4_2/mnm", "lattice_lengths_A": [4.668, 4.668, 9.299], "face": "(100)", "cells_in_the_ending": 1, "outer_planes_before_relaxing": "O₃, ZnSb₂ at 0.9 Å, O₃ at 1.8 Å, O₃ at 2.3 Å", "on_the_relaxed_bare_face": "each element's outermost atom lies at a depth of 0.0 Å for O, 0.8 Å for Zn and 1.1 Å for Sb", "hse06_gap_eV": 2.81, "r2scan_rvv10_gap_without_spin_orbit_coupling_eV": 1.65, "spin_orbit_coupling_included": true, "bare_ionisation_energy_eV": 9.42, "bare_electron_affinity_eV": 6.6}, "film": {"formula": "RuAl", "space_group": "Pm-3m", "lattice_lengths_A": [2.979, 2.979, 2.979], "face": "(100)", "cells_in_the_ending": 1, "outer_planes_before_relaxing": "Ru, Al at 1.5 Å, Ru at 3.0 Å", "on_the_relaxed_bare_face": "each element's outermost atom lies at a depth of 0.0 Å for Ru and 1.5 Å for Al", "note": "The lattice lengths are the unstrained crystal's, and the bare levels the strained film's.", "bare_work_function_eV": 4.66}, "fit": "10 cells of RuAl(100) on 2 of ZnSb₂O₆(100), with [03-1] along [001], in 86.8 Å² and 224 atoms; the film is strained by −0.9% and −1.3% in the plane and +1.2% along its normal", "values": {"electron_barrier_eV": -0.22, "hole_barrier_eV": 3.03, "work_of_separation_J_per_m2": 2.94, "shortest_distance_across_A": 1.86, "interface_dipole_eV": -1.73}, "standard_errors": {"work_of_separation_J_per_m2": 0.07, "electron_barrier_eV": 0.24, "hole_barrier_eV": 0.24, "interface_dipole_eV": 0.69, "shortest_distance_across_A": 0.03}, "definitions": {"electron_barrier_eV": "The substrate's conduction edge less the Fermi level.", "hole_barrier_eV": "The Fermi level less the substrate's valence edge.", "work_of_separation_J_per_m2": "The energy to part the interface into two relaxed slabs, with the film still strained.", "shortest_distance_across_A": "The shortest distance between an atom of the substrate and one of the film.", "interface_dipole_eV": "How far joining raises the film's levels against the substrate's, from where a common vacuum level puts them.", "standard_errors": "Rough allowances for tied endings, a field in a slab, charge in r²SCAN's bands or a semimetal's gap on the k-mesh. They aren't statistical, and leave out the method's own error."}, "search": ["the learned potential PET-MAD, with D3's dispersion, relaxed 32 placings of 2 pairs of endings, and has a work of separation of 3.03 J/m² for this one", "ZnSb₂O₆ ends, before relaxing and in one cell of its face, in O₃, ZnSb₂ at 0.9 Å, O₃ at 1.8 Å, O₃ at 2.3 Å", "RuAl ends, before relaxing and in one cell of its face, in Ru, Al at 1.5 Å, Ru at 3.0 Å"], "other_endings": ["in the same DFT with RuAl ending in Al, Ru at 1.5 Å, Al at 3.0 Å, which ranks 0.20 J/m² behind: electron barrier −0.38 eV, hole barrier 3.19 eV, dipole −3.04 eV and work of separation 2.80 J/m², with a bare work function of 3.19 eV for RuAl and Al–O nearest across (its joined cell's furthest atom, of O, moved 1.48 Å; less sure, for charge in r²SCAN's own bands, a negative barrier, a rearranged joined cell and the start of a reaction or of mixing)", "another pair of endings ties with the first, in this ranking or in the potential's alone, so its values could have come first"], "bonding": "shortest distance across 1.86 Å (Ru–O, the film's atom first); contacts within 1.17 times their covalent radii and 0.7 Å of both atoms' shortest: Ru–O 13.8 per nm² at 1.86–2.13 Å, Ru–Sb 2.3 per nm² at 2.57–2.61 Å, Ru–Zn 1.2 per nm² at 2.80 Å", "structure": {"cell_A": [[0.0, 9.299, 0.0], [-9.335, 0.0, 0.0], [0.0, 0.0, 43.2]], "symbols": "O O O Zn Sb Sb O O O O O O Zn Sb Sb O O O O O O Zn Sb Sb O O O O O O Zn Sb Sb O O O O O O Zn Sb Sb O O O O O O Zn Sb Sb O O O O O O Zn Sb Sb O O O O O O Zn Sb Sb O O O O O O Zn Sb Sb O O O O O O Zn Sb Sb O O O O O O Zn Sb Sb O O O O O O Zn Sb Sb O O O O O O Zn Sb Sb O O O O O O Zn Sb Sb O O O O O O Zn Sb Sb O O O O O O Zn Sb Sb O O O Al Ru Al Ru Al Ru Al Ru Al Ru Al Ru Al Ru Al Ru Al Ru Al Ru Al Ru Al Ru Al Ru Al Ru Al Ru Al Ru Al Ru Al Ru Al Ru Al Ru Al Ru Al Ru Al Ru Al Ru Al Ru Al Ru Al Ru Al Ru Al Ru Al Ru Al Ru Al Ru Al Ru Al Ru Al Ru Al Ru Al Ru Al Ru Al Ru Al Ru", "substrate_atoms": 144, "positions_from_the_learned_potential_A": [[-1.72, 6.35, 6.51], [-1.72, 2.95, 6.51], [-1.56, 0.0, 6.67], [-2.1, 4.65, 7.35], [-2.28, 1.57, 7.66], [-2.28, 7.73, 7.66], [-3.38, 9.3, 8.38], [-3.43, 3.0, 8.45], [-3.43, 6.3, 8.45], [-1.0, 7.72, 9.13], [-1.0, 1.58, 9.12], [-0.96, 4.65, 9.08], [-4.64, 0.0, 10.01], [-4.68, 6.2, 9.96], [-4.68, 3.1, 9.96], [-3.78, 4.65, 10.83], [-3.72, 1.61, 10.88], [-3.72, 7.69, 10.88], [-1.4, 6.25, 11.39], [-1.4, 3.05, 11.39], [-1.44, 0.0, 11.44], [-2.33, 4.65, 12.31], [-2.33, 1.56, 12.31], [-2.33, 7.74, 12.31], [-3.22, 0.0, 13.2], [-3.26, 3.04, 13.24], [-3.26, 6.26, 13.24], [-0.93, 7.69, 13.71], [-0.93, 1.61, 13.71], [-0.88, 4.65, 13.76], [-4.67, 0.0, 14.64], [-4.67, 6.21, 14.64], [-4.67, 3.09, 14.64], [-3.78, 4.65, 15.53], [-3.74, 1.61, 15.57], [-3.74, 7.69, 15.57], [-1.4, 6.26, 16.05], [-1.4, 3.04, 16.05], [-1.45, 0.0, 16.09], [-2.33, 4.65, 16.98], [-2.33, 1.56, 16.98], [-2.33, 7.74, 16.98], [-3.22, 0.0, 17.86], [-3.26, 3.04, 17.91], [-3.26, 6.26, 17.91], [-0.93, 7.69, 18.38], [-0.93, 1.61, 18.38], [-0.88, 4.65, 18.43], [-4.67, 0.0, 19.31], [-4.67, 6.21, 19.31], [-4.67, 3.09, 19.31], [-3.79, 4.65, 20.23], [-3.79, 1.6, 20.28], [-3.77, 7.69, 20.28], [-1.41, 6.26, 20.74], [-1.44, 3.05, 20.73], [-1.44, 0.0, 20.79], [-2.37, 4.66, 21.71], [-2.37, 1.57, 21.63], [-2.34, 7.72, 21.65], [-3.2, 9.28, 22.55], [-3.22, 2.99, 22.73], [-3.2, 6.29, 22.7], [-0.89, 7.74, 23.09], [-0.99, 1.62, 23.08], [-0.63, 4.71, 22.89], [-4.67, 9.21, 23.84], [-4.8, 6.14, 24.01], [-4.72, 3.03, 24.1], [-2.01, 4.63, 25.05], [-3.83, 1.3, 25.0], [-2.94, 7.98, 25.09], [-6.39, 6.35, 6.51], [-6.39, 2.95, 6.51], [-6.22, 0.0, 6.67], [-6.76, 4.65, 7.35], [-6.95, 1.57, 7.66], [-6.95, 7.73, 7.66], [-8.05, 9.3, 8.38], [-8.09, 3.0, 8.45], [-8.09, 6.3, 8.45], [-5.67, 7.72, 9.13], [-5.67, 1.58, 9.12], [-5.62, 4.65, 9.08], [-9.3, 0.0, 10.01], [-0.02, 6.2, 9.96], [-0.02, 3.1, 9.96], [-8.45, 4.65, 10.83], [-8.39, 1.61, 10.88], [-8.39, 7.69, 10.88], [-6.06, 6.25, 11.39], [-6.06, 3.05, 11.39], [-6.11, 0.0, 11.44], [-7.0, 4.65, 12.31], [-7.0, 1.56, 12.31], [-7.0, 7.74, 12.31], [-7.89, 0.0, 13.2], [-7.93, 3.04, 13.24], [-7.93, 6.26, 13.24], [-5.6, 7.69, 13.71], [-5.6, 1.61, 13.71], [-5.55, 4.65, 13.76], [0.0, 0.0, 14.64], [0.0, 6.21, 14.64], [0.0, 3.09, 14.64], [-8.45, 4.65, 15.53], [-8.41, 1.61, 15.57], [-8.41, 7.69, 15.57], [-6.07, 6.26, 16.05], [-6.07, 3.04, 16.05], [-6.12, 0.0, 16.09], [-7.0, 4.65, 16.98], [-7.0, 1.56, 16.98], [-7.0, 7.74, 16.98], [-7.89, 0.0, 17.86], [-7.93, 3.04, 17.91], [-7.93, 6.26, 17.91], [-5.6, 7.69, 18.38], [-5.6, 1.61, 18.38], [-5.55, 4.65, 18.43], [0.0, 0.0, 19.31], [0.0, 6.21, 19.31], [0.0, 3.09, 19.31], [-8.45, 4.65, 20.22], [-8.44, 1.62, 20.3], [-8.43, 7.7, 20.27], [-6.08, 6.25, 20.72], [-6.08, 3.04, 20.73], [-6.09, 0.01, 20.77], [-6.99, 4.64, 21.66], [-6.99, 1.56, 21.65], [-6.99, 7.74, 21.61], [-7.87, 9.29, 22.5], [-7.85, 3.0, 22.71], [-7.85, 6.27, 22.62], [-5.6, 7.7, 23.07], [-5.62, 1.54, 23.11], [-5.31, 4.61, 22.91], [-0.06, 0.05, 23.72], [-9.24, 6.31, 24.04], [-0.09, 3.16, 23.94], [-6.7, 5.18, 24.98], [-8.35, 1.06, 25.01], [-7.85, 7.68, 24.94], [-5.3, 5.4, 36.69], [-7.17, 6.33, 35.39], [-5.3, 5.4, 33.84], [-7.17, 6.33, 32.37], [-5.3, 5.41, 30.88], [-7.17, 6.33, 29.38], [-5.28, 5.45, 27.92], [-7.19, 6.42, 26.42], [-2.5, 6.33, 36.69], [-4.37, 7.26, 35.39], [-2.5, 6.33, 33.84], [-4.37, 7.26, 32.37], [-2.5, 6.33, 30.88], [-4.36, 7.28, 29.37], [-2.51, 6.33, 27.9], [-4.29, 7.31, 26.31], [-9.03, 7.26, 36.69], [-1.57, 8.19, 35.39], [-9.03, 7.26, 33.84], [-1.57, 8.19, 32.37], [-9.03, 7.26, 30.88], [-1.57, 8.18, 29.4], [-9.07, 7.22, 27.97], [-1.63, 8.17, 26.39], [-4.37, 2.61, 36.69], [-6.23, 3.54, 35.39], [-4.37, 2.61, 33.84], [-6.23, 3.54, 32.37], [-4.37, 2.63, 30.88], [-6.24, 3.56, 29.36], [-4.35, 2.65, 27.91], [-6.15, 3.79, 26.28], [-1.57, 3.54, 36.69], [-3.43, 4.47, 35.39], [-1.57, 3.54, 33.84], [-3.43, 4.47, 32.37], [-1.56, 3.54, 30.88], [-3.44, 4.48, 29.36], [-1.56, 3.51, 27.91], [-3.42, 4.45, 26.26], [-8.1, 4.47, 36.69], [-0.63, 5.4, 35.39], [-8.1, 4.47, 33.84], [-0.63, 5.4, 32.37], [-8.1, 4.47, 30.88], [-0.64, 5.38, 29.37], [-8.15, 4.45, 27.82], [-0.75, 5.37, 26.34], [-3.43, 9.12, 36.69], [-5.3, 0.75, 35.39], [-3.43, 9.12, 33.84], [-5.3, 0.75, 32.37], [-3.44, 9.13, 30.89], [-5.31, 0.77, 29.4], [-3.42, 9.16, 27.94], [-5.2, 0.84, 26.46], [-0.63, 0.76, 36.69], [-2.5, 1.68, 35.39], [-0.63, 0.75, 33.84], [-2.5, 1.68, 32.37], [-0.62, 0.75, 30.88], [-2.5, 1.69, 29.4], [-0.65, 0.71, 27.95], [-2.5, 1.68, 26.43], [-7.17, 1.68, 36.69], [-9.03, 2.61, 35.39], [-7.17, 1.68, 33.84], [-9.03, 2.61, 32.37], [-7.17, 1.69, 30.88], [-9.01, 2.6, 29.35], [-7.1, 1.72, 27.86], [-9.02, 2.39, 26.35], [-6.23, 8.19, 36.69], [-8.1, 9.12, 35.39], [-6.23, 8.19, 33.84], [-8.1, 9.12, 32.37], [-6.23, 8.19, 30.88], [-8.09, 9.12, 29.38], [-6.18, 8.23, 27.88], [-8.15, 9.02, 26.42]], "relaxed_positions_A": [[-1.72, 6.35, 6.51], [-1.72, 2.95, 6.51], [-1.56, 0.0, 6.67], [-2.1, 4.65, 7.35], [-2.28, 1.57, 7.66], [-2.28, 7.73, 7.66], [-3.38, 9.3, 8.38], [-3.43, 3.0, 8.45], [-3.43, 6.3, 8.45], [-1.0, 7.72, 9.13], [-1.0, 1.58, 9.12], [-0.96, 4.65, 9.08], [-4.64, 0.0, 10.01], [-4.68, 6.2, 9.96], [-4.68, 3.1, 9.96], [-3.78, 4.65, 10.83], [-3.72, 1.61, 10.88], [-3.72, 7.69, 10.88], [-1.4, 6.25, 11.39], [-1.4, 3.05, 11.39], [-1.44, 0.0, 11.44], [-2.33, 4.65, 12.31], [-2.33, 1.56, 12.31], [-2.33, 7.74, 12.31], [-3.22, 0.0, 13.2], [-3.26, 3.04, 13.24], [-3.26, 6.26, 13.24], [-0.93, 7.69, 13.71], [-0.93, 1.61, 13.71], [-0.88, 4.65, 13.76], [-4.67, 0.0, 14.64], [-4.67, 6.21, 14.64], [-4.67, 3.09, 14.64], [-3.78, 4.65, 15.53], [-3.74, 1.61, 15.57], [-3.74, 7.69, 15.57], [-1.4, 6.26, 16.05], [-1.4, 3.04, 16.05], [-1.45, 0.0, 16.09], [-2.33, 4.65, 16.98], [-2.33, 1.56, 16.98], [-2.33, 7.74, 16.98], [-3.22, 0.0, 17.86], [-3.26, 3.04, 17.91], [-3.26, 6.26, 17.91], [-0.93, 7.69, 18.38], [-0.93, 1.61, 18.38], [-0.88, 4.65, 18.43], [-4.67, 0.0, 19.31], [-4.67, 6.21, 19.31], [-4.67, 3.09, 19.31], [-3.78, 4.65, 20.2], [-3.76, 1.61, 20.25], [-3.75, 7.68, 20.27], [-1.41, 6.26, 20.72], [-1.42, 3.04, 20.72], [-1.45, -0.0, 20.78], [-2.38, 4.66, 21.73], [-2.36, 1.56, 21.63], [-2.33, 7.72, 21.66], [-3.21, 9.28, 22.52], [-3.21, 2.99, 22.7], [-3.2, 6.29, 22.7], [-0.88, 7.77, 23.08], [-0.96, 1.64, 23.06], [-0.63, 4.73, 22.86], [-4.65, 9.17, 23.89], [-4.81, 6.08, 24.03], [-4.71, 2.99, 24.11], [-2.05, 4.65, 25.02], [-3.78, 1.33, 24.96], [-2.96, 8.02, 25.09], [-6.39, 6.35, 6.51], [-6.39, 2.95, 6.51], [-6.22, 0.0, 6.67], [-6.76, 4.65, 7.35], [-6.95, 1.57, 7.66], [-6.95, 7.73, 7.66], [-8.05, 9.3, 8.38], [-8.09, 3.0, 8.45], [-8.09, 6.3, 8.45], [-5.67, 7.72, 9.13], [-5.67, 1.58, 9.12], [-5.62, 4.65, 9.08], [-9.3, 0.0, 10.01], [-0.02, 6.2, 9.96], [-0.02, 3.1, 9.96], [-8.45, 4.65, 10.83], [-8.39, 1.61, 10.88], [-8.39, 7.69, 10.88], [-6.06, 6.25, 11.39], [-6.06, 3.05, 11.39], [-6.11, 0.0, 11.44], [-7.0, 4.65, 12.31], [-7.0, 1.56, 12.31], [-7.0, 7.74, 12.31], [-7.89, 0.0, 13.2], [-7.93, 3.04, 13.24], [-7.93, 6.26, 13.24], [-5.6, 7.69, 13.71], [-5.6, 1.61, 13.71], [-5.55, 4.65, 13.76], [0.0, 0.0, 14.64], [0.0, 6.21, 14.64], [0.0, 3.09, 14.64], [-8.45, 4.65, 15.53], [-8.41, 1.61, 15.57], [-8.41, 7.69, 15.57], [-6.07, 6.26, 16.05], [-6.07, 3.04, 16.05], [-6.12, 0.0, 16.09], [-7.0, 4.65, 16.98], [-7.0, 1.56, 16.98], [-7.0, 7.74, 16.98], [-7.89, 0.0, 17.86], [-7.93, 3.04, 17.91], [-7.93, 6.26, 17.91], [-5.6, 7.69, 18.38], [-5.6, 1.61, 18.38], [-5.55, 4.65, 18.43], [0.0, 0.0, 19.31], [0.0, 6.21, 19.31], [0.0, 3.09, 19.31], [-8.44, 4.65, 20.2], [-8.41, 1.62, 20.27], [-8.41, 7.69, 20.24], [-6.08, 6.25, 20.69], [-6.08, 3.03, 20.7], [-6.1, -0.0, 20.74], [-6.98, 4.64, 21.66], [-6.97, 1.56, 21.64], [-6.98, 7.74, 21.61], [-7.88, 9.29, 22.47], [-7.86, 3.01, 22.67], [-7.86, 6.28, 22.61], [-5.58, 7.66, 23.04], [-5.59, 1.52, 23.07], [-5.31, 4.57, 22.87], [-0.02, 0.07, 23.77], [-9.21, 6.36, 24.06], [-0.08, 3.2, 23.9], [-6.7, 5.12, 24.99], [-8.27, 1.14, 25.01], [-7.85, 7.72, 24.89], [-5.33, 5.42, 36.66], [-7.2, 6.34, 35.37], [-5.33, 5.41, 33.81], [-7.2, 6.34, 32.34], [-5.33, 5.42, 30.85], [-7.18, 6.32, 29.31], [-5.32, 5.46, 27.86], [-7.23, 6.41, 26.4], [-2.53, 6.35, 36.66], [-4.4, 7.27, 35.37], [-2.53, 6.34, 33.81], [-4.39, 7.27, 32.34], [-2.53, 6.34, 30.86], [-4.39, 7.29, 29.31], [-2.55, 6.33, 27.87], [-4.32, 7.35, 26.29], [-9.06, 7.28, 36.66], [-1.59, 8.2, 35.37], [-9.06, 7.27, 33.81], [-1.59, 8.2, 32.34], [-9.05, 7.26, 30.85], [-1.61, 8.18, 29.34], [-9.08, 7.2, 27.95], [-1.59, 8.17, 26.34], [-4.4, 2.63, 36.66], [-6.26, 3.55, 35.37], [-4.39, 2.62, 33.81], [-6.26, 3.55, 32.34], [-4.41, 2.64, 30.85], [-6.29, 3.58, 29.31], [-4.38, 2.68, 27.88], [-6.2, 3.72, 26.27], [-1.59, 3.56, 36.66], [-3.46, 4.48, 35.37], [-1.59, 3.55, 33.81], [-3.46, 4.48, 32.34], [-1.59, 3.55, 30.86], [-3.48, 4.5, 29.33], [-1.61, 3.55, 27.92], [-3.48, 4.46, 26.19], [-8.13, 4.49, 36.66], [-0.66, 5.41, 35.37], [-8.13, 4.48, 33.81], [-0.66, 5.41, 32.34], [-8.14, 4.48, 30.85], [-0.68, 5.39, 29.33], [-8.21, 4.43, 27.77], [-0.78, 5.38, 26.31], [-3.46, 9.14, 36.66], [-5.33, 0.76, 35.37], [-3.46, 9.13, 33.81], [-5.33, 0.76, 32.34], [-3.47, 9.13, 30.86], [-5.32, 0.78, 29.34], [-3.44, 9.18, 27.88], [-5.25, 0.89, 26.42], [-0.66, 0.77, 36.66], [-2.53, 1.69, 35.37], [-0.66, 0.76, 33.81], [-2.53, 1.69, 32.34], [-0.65, 0.75, 30.85], [-2.54, 1.7, 29.35], [-0.69, 0.7, 27.96], [-2.45, 1.73, 26.41], [-7.2, 1.7, 36.66], [-9.06, 2.62, 35.37], [-7.2, 1.69, 33.81], [-9.06, 2.62, 32.34], [-7.19, 1.7, 30.85], [-9.05, 2.61, 29.32], [-7.15, 1.72, 27.85], [-9.12, 2.37, 26.31], [-6.26, 8.21, 36.66], [-8.13, 9.13, 35.37], [-6.26, 8.2, 33.81], [-8.13, 9.13, 32.34], [-6.26, 8.2, 30.84], [-8.11, 9.12, 29.33], [-6.22, 8.26, 27.82], [-8.23, 9.05, 26.39]], "largest_force_eV_per_A": 0.074}, "notes_on_the_results": {"warnings": ["The Fermi level has reached r²SCAN's own conduction band, whose carriers hold it back, so the barriers are less sure. The edges are read just behind the relaxed atoms.", "A negative barrier's size isn't reliable, since the edges were corrected after the charge had settled, and the k-mesh misses the band's extremum. It means that there is little or no barrier, and that the other is about the gap.", "The joined cell has rearranged, moving an atom of O in ZnSb₂O₆ by 1.8 Å, and another search could end elsewhere.", "The crystals have begun to react or mix, and the values include that. These atoms have lost at least half of their shortest bonds to their own crystal, and are bonded to the other: 4 O of ZnSb₂O₆ (from Sb to Ru)."]}, "run_times": ["structure search with the learned potential PET-MAD and D3 (224 atoms): 561 s on 16 vCPUs (AMD EPYC).", "r²SCAN+rVV10 potentials and edges of a bulk crystal in our DFT code (18 atoms): 7 s on 16 vCPUs (AMD EPYC).", "HSE06 band edges of a bulk crystal in our DFT code (18 atoms): 8 s on 16 vCPUs (AMD EPYC).", "r²SCAN+rVV10 relaxation of a slab in our DFT code, 5 runs (80 to 224 atoms): 42 to 620 s each on 16 vCPUs (AMD EPYC).", "r²SCAN+rVV10 single point of a slab in our DFT code, 2 runs (224 atoms): 287 to 352 s each on 60 vCPUs (AMD EPYC, Intel Xeon).", "r²SCAN+rVV10 single point of a slab in our DFT code, 3 runs (80 to 144 atoms): 31 to 157 s each on 16 vCPUs (AMD EPYC)."]}